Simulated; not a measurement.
{"formula": "Ra2HfS4", "space_group": "I4/mmm", "property": "effective masses", "method": {"name": "r²SCAN+rVV10 without spin–orbit coupling or phonons, as the bare bands' conductivity masses, averaged over each edge's carriers at 300 K", "program": "The DFT code and BoltzTraP2 26.3.1", "known_error": "In our tests against HSE06 with spin–orbit coupling, r²SCAN's mean masses were 8% off for the electrons of 12 semiconductors and 13% off for the holes of nine, which were mostly too light."}, "notes": ["A carrier's mass is the harmonic mean over directions.", "The distance to the next band is the least at one k-point, among the states within 0.1 eV of the edge.", "Spin–orbit coupling on its heavy atoms can change the masses markedly.", "Values are capped at 50 mₑ. A heavier mass is only rough, and the interpolation's noise can make it far too light.", "Coordinates of k are in the reciprocal axes of the conventional cell.", "The remaining notes are on the crystal's structure and ground state.", "Rough estimates, from structures that learned potentials relaxed, put some other structures of this formula higher, and DFT didn't calculate them.", "Nearly all the compounds of Ra from which the hull is built are copies of like elements' compounds, so a missing competing phase is likelier than usual.", "The gap in r²SCAN+rVV10 is typically 20 to 30% too narrow, by our tests."], "structure": {"cell": {"a": 4.964, "c": 16.128}, "sites": [["Ra", "4e", 0, 0, 0.3573], ["Hf", "2a", 0, 0, 0], ["S", "4c", 0, 0.5, 0], ["S", "4e", 0, 0, 0.1592]], "relaxed_in": "r²SCAN+rVV10", "starting_structure": "a guess, made by putting other elements into another crystal's structure, with its cell estimated from like compounds, by learned potentials and a fit to DFT's volumes"}, "values": {"electron_mass_mₑ": 0.29, "electron_masses_by_direction_mₑ": {"in the ab plane": 0.2, "along c": "over 50"}, "electron_density_of_states_mass_mₑ": 0.95, "effective_density_of_conduction_states_at_300_K_per_cm3": 2.3e+19, "conduction_bottom_at": "Γ", "distance_to_the_next_conduction_band_eV": 0.94, "hole_mass_mₑ": 1.4, "hole_masses_by_direction_mₑ": {"in the ab plane": 2.6, "along c": 0.69}, "hole_density_of_states_mass_mₑ": 5.5, "effective_density_of_valence_states_at_300_K_per_cm3": 3.2e+20, "valence_top_at": "near k = (0.19, 0, 0)", "distance_to_the_next_valence_band_eV": 0.0}, "ground_state": {"method": "r²SCAN+rVV10", "program": "dft", "energy_above_hull_meV_per_atom": 0, "magnetic_order": "none"}, "notes_on_the_results": {"notes": ["Electrons, whose edge lies at Γ: 0.20 mₑ in the ab plane and 1000 along c, with a harmonic mean of 0.29. Their density-of-states mass, with all bands and valleys, is 0.95 mₑ. At the edge's own wavevector, the next band lies 1.03 eV higher. Among the states within 0.1 eV of the edge, that vertical distance falls to about 0.94 eV."]}, "run_times": {"this_property": ["r²SCAN+rVV10 single point with band energies, 2 runs (7 atoms, 75 k-points): 10 s (bands at 1 k-point) and 22 s (bands at 38 k-points) on 4 vCPUs (Intel Xeon).", "r²SCAN+rVV10 single point with band energies, 5 runs (7 atoms, 75 k-points): from 8 s (bands at 252 k-points) to 21 s (bands at 320 k-points) on 16 vCPUs, summing to 61 s.", "BoltzTraP2, band interpolation and Boltzmann transport (7 atoms, 4 bands, 713 irreducible k-points): 27 s on 4 vCPUs (AMD EPYC).", "Together these used 20 vCPU-minutes."]}}